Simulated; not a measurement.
{"material": "Amm2 BaTiO₃(010) on P2₁/m Bi₂In₄S₉(001)", "family": "junctions of semiconductors and insulators", "design": {"substrate": "Bi2In4S9", "film": "BaTiO3 Amm2", "fit": 1}, "method": "One abrupt interface between two stoichiometric slabs in vacuum, at 0 K, with the film strained to the substrate. Indices are on the axes of each space group's standard setting. Each crystal was relaxed beforehand in r²SCAN+rVV10 in VASP. The learned potential PET-MAD ranked its faces and endings, and with D3 chose the arrangement, and but for magnetic metals and some other magnets set the film's thinning and inner displacements and each slab's far face, which DFT holds as they are. r²SCAN+rVV10 in our DFT code (PAW, 480 eV, dipole correction) relaxed up to 6 Å on each side of the interface, and the same atoms of each slab alone, for up to three pairs of endings. The values are those of the pair with the highest work of separation less the cost of its two cuts, which is the potential's less what the bare slabs gain in DFT. Band edges are those of the unstrained bulk crystals in HSE06, plus any spin–orbit shift, lined up by the atoms' potentials in each slab's middle, and followed to the interface along any field there. The spin–orbit shifts of Bi₂In₄S₉ are HSE06's own, on that build. They're how far the whole zone's edges move, against the mean potential, when the coupling is turned on. The spin–orbit shifts of BaTiO₃ are from r²SCAN in VASP.", "check_against_measurements": {"summary": "The valence offsets were compared with published measurements on 103 pairs, whatever face was measured, and the conduction offsets on 40, many of them derived from measured gaps. They were 0.91 and 0.93 eV off (root mean square). Half of the valence offsets were within 0.38 eV, but 19 missed by over 1 eV, and the worst by 3.9 eV. Sorted afterwards, those with a face that is said to be made neutral by a partly filled plane, or with a warning of a field, did no better than predicting no change, and those with a gap of over 6 eV were about 1.2 eV off. The work and the dipole are unchecked. About a fifth of the library was added after this comparison: most of its magnets, ordered alloys and semimetals, every crystal of over 24 atoms, and those with Pr, Nd or a noble gas.", "properties": {"valence offset": {"bar": "missed, with a mean error in a change of 0.92 eV, against a bar of 0.35 and 1.76 for predicting no change", "least_change_taken_as_resolved": "0.95 eV"}, "conduction offset": {"bar": "missed, with a mean error in a change of 0.70 eV, against a bar of 0.35 and 1.42 for predicting no change", "least_change_taken_as_resolved": "0.95 eV"}}}, "warnings": ["Only those faces of Bi₂In₄S₉ that have small cells were tried, so it may have one of lower energy.", "Nothing tests how far the two crystals would react in time, or whether this interface could be grown. Other faces, endings or oxygen contents can give very different values."], "caution": "Some of these results are doubtful; see the notes after them.", "substrate": {"formula": "Bi2In4S9", "space_group": "P2_1/m", "lattice_lengths_A": [11.127, 3.925, 16.244], "face": "(001)", "cells_in_the_ending": 1, "outer_planes_before_relaxing": "S, BiS at 0.4 Å, In at 0.8 Å, S at 1.8 Å", "on_the_relaxed_bare_face": "each element's outermost atom lies at a depth of 0.0 Å for S, 0.9 Å for In and 1.4 Å for Bi", "hse06_gap_eV": 2.17, "r2scan_rvv10_gap_without_spin_orbit_coupling_eV": 2.06, "spin_orbit_coupling_included": true, "bare_ionisation_energy_eV": 6.45, "bare_electron_affinity_eV": 4.27}, "film": {"formula": "BaTiO3", "space_group": "Amm2", "lattice_lengths_A": [3.972, 5.668, 5.683], "face": "(010)", "cells_in_the_ending": 1, "outer_planes_before_relaxing": "O, BaTiO at 1.4 Å, O₂ at 2.8 Å (the cut goes through a plane of O₂, and leaves it partly filled, with O)", "on_the_relaxed_bare_face": "each element's outermost atom lies at a depth of 0.0 Å for O, 1.1 Å for Ba and 1.3 Å for Ti", "note": "The lattice lengths are the unstrained crystal's, and the bare levels the strained film's.", "hse06_gap_eV": 3.52, "r2scan_rvv10_gap_without_spin_orbit_coupling_eV": 2.44, "spin_orbit_coupling_included": true, "bare_ionisation_energy_eV": 7.03, "bare_electron_affinity_eV": 3.52}, "fit": "2 cells of BaTiO₃(010) on 1 of Bi₂In₄S₉(001), with [100] along [010], in 43.7 Å² and 130 atoms; the film is strained by −1.2% and −2.1% in the plane and +1.2% along its normal", "values": {"valence_offset_eV": -1.77, "conduction_offset_eV": -0.43, "work_of_separation_J_per_m2": 1.04, "shortest_distance_across_A": 2.19, "interface_dipole_eV": -1.18, "alignment": "staggered (type II), with the lower conduction edge in BaTiO₃ and the higher valence edge in Bi₂In₄S₉"}, "standard_errors": {}, "definitions": {"valence_offset_eV": "The film's valence edge less the substrate's.", "conduction_offset_eV": "The film's conduction edge less the substrate's.", "work_of_separation_J_per_m2": "The energy to part the interface into two relaxed slabs, with the film still strained.", "shortest_distance_across_A": "The shortest distance between an atom of the substrate and one of the film.", "interface_dipole_eV": "How far joining raises the film's levels against the substrate's, from where a common vacuum level puts them."}, "search": ["the learned potential PET-MAD, with D3's dispersion, relaxed 48 placings of 3 pairs of endings, and has a work of separation of 1.07 J/m² for this one", "Bi₂In₄S₉ ends, before relaxing and in one cell of its face, in S, BiS at 0.4 Å, In at 0.8 Å, S at 1.8 Å", "BaTiO₃ ends, before relaxing and in one cell of its face, in O, BaTiO at 1.4 Å, O₂ at 2.8 Å (the cut goes through a plane of O₂, and leaves it partly filled, with O)"], "other_endings": ["in the same DFT with Bi₂In₄S₉ ending in Bi, InS₂ at 0.3 Å, S at 0.7 Å, S at 2.6 Å, which ranks 0.29 J/m² behind: valence offset −1.66 eV, conduction offset −0.32 eV, dipole −0.91 eV and work of separation 0.78 J/m², with a bare ionisation energy of 6.28 eV for Bi₂In₄S₉ and O–In nearest across (its joined cell's furthest atom, of Ba, moved 0.56 Å)", "in the same DFT with Bi₂In₄S₉ ending in Bi, S at 0.3 Å, S at 2.6 Å, InS at 3.0 Å (the cut goes through a plane of InS₂, and leaves it partly filled, with S), which ranks 0.61 J/m² behind: valence offset −2.00 eV, conduction offset −0.66 eV, dipole +0.31 eV and work of separation 0.51 J/m², with a bare ionisation energy of 4.72 eV for Bi₂In₄S₉ and O–Bi nearest across (its joined cell's furthest atom, of S, moved 1.35 Å; less sure, for states deep in a bare slab's gap, a rearranged joined cell and a rearranged bare slab)"], "bonding": "shortest distance across 2.19 Å (O–In, the film's atom first); contacts within 1.17 times their covalent radii and 0.7 Å of both atoms' shortest: O–In 2.3 per nm² at 2.19 Å, O–Bi 2.3 per nm² at 2.34 Å, Ba–S 6.9 per nm² at 3.02–3.42 Å, Ti–S 2.3 per nm² at 3.06 Å", "structure": {"cell_A": [[3.925, 0.0, 0.0], [0.0, 11.127, 0.0], [0.0, 0.0, 67.2]], "symbols": "S S Bi In S In S S S In Bi S S In S S In S S Bi In S S S In S In Bi S S S S Bi In S In S S S In Bi S S In S S In S S Bi In S S S In S In Bi S S O Ba Ti O O O Ba Ti O O O Ba Ti O O O Ba Ti O O O Ba Ti O O O Ba Ti O O O Ba Ti O O O Ba Ti O O O Ba Ti O O O Ba Ti O O O Ba Ti O O O Ba Ti O O O Ba Ti O O O Ba Ti O O", "substrate_atoms": 60, "positions_from_the_learned_potential_A": [[2.93, 2.21, 7.66], [0.99, 8.76, 8.18], [0.99, 0.07, 9.08], [0.97, 3.62, 8.54], [2.94, 5.41, 8.96], [2.95, 7.98, 9.78], [2.95, 10.5, 10.74], [0.98, 3.0, 11.02], [0.98, 7.21, 11.33], [2.94, 4.55, 11.4], [0.98, 10.96, 13.45], [2.94, 5.21, 13.78], [2.94, 1.67, 13.8], [0.98, 6.85, 13.82], [2.94, 8.85, 14.17], [0.98, 10.97, 16.04], [2.94, 1.84, 16.39], [0.98, 7.02, 16.42], [0.98, 3.49, 16.43], [2.94, 8.86, 16.76], [0.98, 4.77, 18.52], [2.94, 0.72, 18.63], [2.94, 6.06, 19.3], [0.98, 9.23, 20.16], [0.98, 0.73, 20.24], [0.98, 3.29, 20.63], [2.94, 4.76, 21.65], [2.94, 8.91, 21.96], [2.94, 0.43, 22.13], [0.98, 6.32, 22.48], [2.94, 3.59, 23.93], [0.98, 9.48, 24.28], [0.98, 1.0, 24.45], [0.98, 5.15, 24.76], [2.94, 6.63, 25.78], [2.94, 9.18, 26.17], [2.94, 0.69, 26.25], [0.98, 3.85, 27.11], [0.98, 9.19, 27.78], [2.94, 5.14, 27.9], [0.98, 1.05, 29.65], [2.94, 6.42, 29.98], [2.94, 2.89, 29.99], [0.98, 8.07, 30.02], [2.94, 10.07, 30.37], [0.98, 1.06, 32.24], [2.94, 3.06, 32.59], [0.98, 8.24, 32.61], [0.98, 4.71, 32.63], [2.94, 10.08, 32.96], [0.99, 5.71, 34.83], [2.95, 2.24, 34.95], [2.95, 7.05, 35.45], [0.99, 10.45, 35.92], [0.99, 1.83, 36.52], [0.99, 4.38, 37.05], [2.95, 5.87, 37.91], [2.95, 9.8, 37.67], [2.95, 1.37, 38.38], [0.99, 7.53, 38.39], [2.94, 10.0, 59.54], [0.98, 8.62, 58.49], [2.94, 0.07, 58.27], [0.98, 0.44, 58.37], [2.94, 10.07, 56.86], [2.94, 1.79, 56.96], [0.98, 0.27, 55.46], [2.94, 2.95, 55.51], [0.98, 8.67, 55.5], [2.94, 1.73, 54.08], [2.94, 10.08, 54.04], [0.98, 8.58, 52.63], [2.94, 0.16, 52.63], [0.98, 0.31, 52.63], [2.94, 10.08, 51.21], [2.94, 1.73, 51.18], [0.98, 0.24, 49.76], [2.94, 2.95, 49.76], [0.98, 8.66, 49.76], [2.94, 1.73, 48.34], [2.94, 10.08, 48.31], [0.98, 8.58, 46.89], [2.94, 0.16, 46.89], [0.98, 0.31, 46.89], [2.94, 10.04, 45.49], [2.94, 1.68, 45.37], [0.97, 0.28, 44.02], [2.92, 2.92, 43.94], [0.97, 8.67, 44.05], [2.95, 1.79, 42.46], [2.94, 10.11, 42.64], [0.97, 8.63, 41.22], [2.91, 0.11, 41.2], [0.99, 0.41, 41.14], [2.94, 9.88, 40.0], [2.94, 4.43, 59.54], [0.98, 3.06, 58.49], [2.94, 5.63, 58.27], [0.98, 6.0, 58.37], [2.94, 4.51, 56.86], [2.94, 7.35, 56.96], [0.98, 5.83, 55.46], [2.94, 8.52, 55.51], [0.98, 3.1, 55.5], [2.94, 7.29, 54.08], [2.94, 4.51, 54.04], [0.98, 3.02, 52.63], [2.94, 5.73, 52.63], [0.98, 5.87, 52.63], [2.94, 4.51, 51.21], [2.94, 7.29, 51.18], [0.98, 5.8, 49.76], [2.94, 8.51, 49.76], [0.98, 3.09, 49.76], [2.94, 7.29, 48.34], [2.94, 4.51, 48.31], [0.98, 3.02, 46.89], [2.94, 5.73, 46.89], [0.98, 5.87, 46.89], [2.94, 4.5, 45.5], [2.94, 7.27, 45.42], [0.98, 5.78, 44.1], [2.95, 8.55, 44.08], [0.99, 3.08, 44.01], [2.94, 7.33, 42.61], [2.95, 4.45, 42.6], [0.97, 3.09, 40.62], [2.91, 5.74, 41.38], [0.99, 5.94, 41.35], [2.95, 4.82, 39.8]], "relaxed_positions_A": [[2.93, 2.21, 7.66], [0.99, 8.76, 8.18], [0.99, 0.07, 9.08], [0.97, 3.62, 8.54], [2.94, 5.41, 8.96], [2.95, 7.98, 9.78], [2.95, 10.5, 10.74], [0.98, 3.0, 11.02], [0.98, 7.21, 11.33], [2.94, 4.55, 11.4], [0.98, 10.96, 13.45], [2.94, 5.21, 13.78], [2.94, 1.67, 13.8], [0.98, 6.85, 13.82], [2.94, 8.85, 14.17], [0.98, 10.97, 16.04], [2.94, 1.84, 16.39], [0.98, 7.02, 16.42], [0.98, 3.49, 16.43], [2.94, 8.86, 16.76], [0.98, 4.77, 18.52], [2.94, 0.72, 18.63], [2.94, 6.06, 19.3], [0.98, 9.23, 20.16], [0.98, 0.73, 20.24], [0.98, 3.29, 20.63], [2.94, 4.76, 21.65], [2.94, 8.91, 21.96], [2.94, 0.43, 22.13], [0.98, 6.32, 22.48], [2.94, 3.59, 23.93], [0.98, 9.48, 24.28], [0.98, 1.0, 24.45], [0.98, 5.15, 24.76], [2.94, 6.63, 25.78], [2.94, 9.18, 26.17], [2.94, 0.69, 26.25], [0.98, 3.85, 27.11], [0.98, 9.19, 27.78], [2.94, 5.14, 27.9], [0.98, 1.05, 29.65], [2.94, 6.42, 29.98], [2.94, 2.89, 29.99], [0.98, 8.07, 30.02], [2.94, 10.07, 30.37], [0.98, 1.06, 32.24], [2.94, 3.06, 32.59], [0.98, 8.24, 32.61], [0.98, 4.71, 32.63], [2.94, 10.08, 32.96], [0.98, 5.73, 34.83], [2.95, 2.29, 34.97], [2.95, 7.08, 35.49], [0.98, 10.47, 35.93], [0.98, 1.85, 36.51], [0.98, 4.4, 37.08], [2.95, 5.9, 37.91], [2.94, 9.81, 37.67], [2.94, 1.38, 38.4], [0.99, 7.56, 38.42], [2.94, 10.01, 59.54], [0.98, 8.64, 58.49], [2.94, 0.09, 58.27], [0.98, 0.46, 58.38], [2.94, 10.09, 56.86], [2.94, 1.81, 56.96], [0.98, 0.29, 55.46], [2.94, 2.97, 55.51], [0.98, 8.68, 55.5], [2.94, 1.75, 54.08], [2.94, 10.09, 54.05], [0.98, 8.6, 52.63], [2.94, 0.18, 52.63], [0.98, 0.33, 52.63], [2.94, 10.09, 51.21], [2.94, 1.75, 51.18], [0.98, 0.26, 49.76], [2.94, 2.96, 49.76], [0.98, 8.67, 49.76], [2.94, 1.75, 48.34], [2.94, 10.09, 48.31], [0.98, 8.6, 46.89], [2.94, 0.18, 46.9], [0.98, 0.33, 46.89], [2.94, 10.05, 45.5], [2.94, 1.69, 45.38], [0.97, 0.3, 44.02], [2.92, 2.93, 43.94], [0.97, 8.68, 44.07], [2.95, 1.8, 42.48], [2.93, 10.12, 42.66], [0.97, 8.64, 41.23], [2.92, 0.12, 41.19], [0.99, 0.41, 41.15], [2.94, 9.89, 40.01], [2.94, 4.45, 59.54], [0.98, 3.08, 58.49], [2.94, 5.65, 58.27], [0.98, 6.02, 58.38], [2.94, 4.53, 56.86], [2.94, 7.37, 56.96], [0.98, 5.85, 55.46], [2.94, 8.54, 55.51], [0.98, 3.12, 55.5], [2.94, 7.31, 54.08], [2.94, 4.53, 54.05], [0.98, 3.04, 52.63], [2.94, 5.75, 52.63], [0.98, 5.89, 52.63], [2.94, 4.53, 51.21], [2.94, 7.31, 51.18], [0.98, 5.82, 49.76], [2.94, 8.53, 49.76], [0.98, 3.11, 49.76], [2.94, 7.31, 48.34], [2.94, 4.53, 48.31], [0.98, 3.04, 46.89], [2.94, 5.75, 46.9], [0.98, 5.89, 46.89], [2.94, 4.51, 45.51], [2.94, 7.29, 45.44], [0.98, 5.8, 44.1], [2.95, 8.56, 44.08], [0.99, 3.09, 44.03], [2.94, 7.34, 42.62], [2.94, 4.47, 42.62], [0.97, 3.1, 40.59], [2.92, 5.74, 41.39], [0.98, 5.95, 41.37], [2.94, 4.81, 39.81]], "largest_force_eV_per_A": 0.034}, "notes_on_the_results": {"warnings": ["BaTiO₃'s bare levels, and so the dipole, are those of its partly filled plane, and may be far from a real surface's. So may the line-up, where the crystals hardly bond.", "The comparison with measurements had no search of the whole zone, and took every spin–orbit shift from r²SCAN, so it doesn't test how the edges of Bi₂In₄S₉ are found here."]}, "run_times": ["structure search with the learned potential PET-MAD and D3 (130 atoms): 541 s on 16 vCPUs (AMD EPYC).", "r²SCAN+rVV10 potentials and edges of a bulk crystal in our DFT code, 2 runs (5 to 30 atoms): 17 to 28 s each on 16 vCPUs (AMD EPYC, Intel Xeon).", "HSE06 band edges of a bulk crystal in our DFT code (30 atoms): 12 s on 60 vCPUs (AMD EPYC).", "HSE06 band edges of a bulk crystal in our DFT code (5 atoms): 19 s on 16 vCPUs (Intel Xeon).", "r²SCAN+rVV10 relaxation of a slab in our DFT code, 7 runs (60 to 130 atoms): 36 to 1,217 s each on 16 vCPUs (AMD EPYC, Intel Xeon).", "r²SCAN+rVV10 single point of a slab in our DFT code, 7 runs (60 to 130 atoms): 28 to 361 s each on 16 vCPUs (AMD EPYC, Intel Xeon).", "HSE06 band edges of Bi₂In₄S₉, at listed points and over the zone, in our DFT code (30 atoms): 33 s on 16 vCPUs (AMD EPYC).", "HSE06 band edges of Bi₂In₄S₉ over the zone, without and with spin–orbit coupling, each started from r²SCAN, in our DFT code (30 atoms): 1,197 s on 16 vCPUs (Intel Xeon).", "HSE06 band edges of BaTiO₃, at listed points and over the zone, in our DFT code (5 atoms): 12 s on 16 vCPUs (Intel Xeon)."]}